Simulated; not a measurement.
{"formula": "Y2GeMoO8", "space_group": "I-4", "property": "phonon spectrum", "method": {"name": "harmonic phonons by finite displacements in r²SCAN", "program": "Our DFT code for the forces and phonopy 4.13 for the interpolation, with our own scripts for the force constants and sums", "known_error": "In our tests of r²SCAN, 11 of 136 crystals with a measured structure had an imaginary mode, and in 7 crystals whose lowest mode was at 20i to 73i cm⁻¹, VASP's lay within 9 cm⁻¹ of it."}, "notes": ["The force constants are from frozen waves at 4 distinct wavevectors, on a superlattice that is at least 10 Å across.", "The LO–TO splitting is from Born charges and ε∞ found by perturbation theory in our DFT code with r²SCAN.", "The optical frequencies at Γ are without the shift of the longitudinal modes.", "The zone's boundary is listed only where a wave doubles the cell.", "The dispersion's lines are in the reciprocal axes of the conventional cell, and run from Γ up to the wave that doubles the primitive cell. A point with * is interpolated, which is least sure for the lowest branches, and can make a real mode imaginary. At ζ = 0 the longitudinal modes have their shift for that direction.", "A negative frequency is an imaginary one.", "Wavevectors q are in the reciprocal axes of the conventional cell.", "The remaining notes are on the crystal's structure and ground state.", "The gap in r²SCAN is typically 20 to 30% too narrow, by our tests."], "caution": "Some of these results are doubtful; see the notes after them.", "structure": {"cell": {"a": 5.093, "c": 11.037}, "sites": [["Y", "2a", 0, 0, 0], ["Y", "2c", 0, 0.5, 0.25], ["Ge", "2b", 0, 0, 0.5], ["Mo", "2d", 0, 0.5, 0.75], ["O", "8g", 0.1559, 0.2418, 0.8318], ["O", "8g", 0.1671, 0.7575, 0.4134]], "relaxed_in": "r²SCAN", "starting_structure": "a guess, made by putting other elements into another crystal's structure, and relaxing or resizing it with learned potentials"}, "values": {"has_imaginary_modes": true, "most_imaginary_frequency_cm-1": -44, "most_imaginary_at": "q = (1/2, 0, 1/2)", "highest_frequency_cm-1": 885, "optical_frequencies_at_gamma_cm-1": [99, 137, 137, 175, 175, 202, 202, 202, 221, 247, 247, 250, 275, 293, 332, 332, 342, 366, 369, 369, 445, 445, 453, 476, 519, 668, 681, 681, 737, 774, 774, 801, 881], "highest_longitudinal_frequency_at_gamma_cm-1": 885, "frequencies_at_zone_boundary_cm-1": {"q = (1/2, 0, 1/2)": [-44, 116, 128, 136, 146, 164, 172, 186, 190, 202, 210, 229, 232, 237, 253, 268, 302, 321, 327, 347, 379, 398, 409, 444, 449, 462, 465, 492, 666, 684, 690, 736, 785, 801, 873, 883], "q = (0, 0, 1)": [53, 53, 64, 115, 115, 160, 160, 175, 177, 204, 204, 206, 236, 236, 263, 274, 302, 302, 349, 350, 404, 404, 420, 428, 441, 441, 487, 529, 684, 684, 724, 738, 777, 777, 857, 879], "q = (1/2, 1/2, 0)": [100, 108, 116, 134, 140, 150, 161, 167, 196, 197, 212, 230, 232, 247, 253, 272, 314, 327, 334, 348, 388, 393, 419, 423, 453, 462, 468, 473, 667, 682, 701, 719, 807, 807, 835, 882]}, "dispersion_cm-1": {"(ζ, 0, 0)": {"ζ = 0": [0, 0, 0, 99, 137, 146, 175, 186, 202, 202, 221, 226, 247, 250, 270, 275, 293, 332, 341, 342, 366, 369, 424, 445, 448, 453, 476, 519, 668, 681, 714, 737, 774, 801, 881, 885], "ζ = 1/2*": [-29, 98, 129, 139, 152, 165, 173, 182, 193, 202, 209, 226, 236, 243, 257, 271, 274, 317, 336, 360, 379, 397, 413, 437, 449, 461, 466, 491, 667, 683, 691, 737, 780, 806, 873, 882], "ζ = 7/12*": [-31, 112, 123, 126, 148, 162, 163, 178, 199, 205, 215, 223, 233, 237, 260, 269, 284, 311, 335, 358, 385, 402, 414, 436, 448, 462, 467, 493, 667, 684, 689, 737, 779, 811, 867, 881], "ζ = 1": [53, 53, 64, 115, 115, 160, 160, 175, 177, 204, 204, 206, 236, 236, 263, 274, 302, 302, 349, 350, 404, 404, 420, 428, 441, 441, 487, 529, 684, 684, 724, 738, 777, 777, 857, 879]}, "(ζ, ζ, 0)": {"ζ = 0": [0, 0, 0, 99, 137, 146, 175, 186, 202, 202, 221, 226, 247, 250, 270, 275, 293, 332, 341, 342, 366, 369, 424, 445, 448, 453, 476, 519, 668, 681, 714, 737, 774, 801, 881, 885], "ζ = 1/4*": [53, 70, 104, 141, 150, 156, 175, 181, 183, 206, 212, 232, 241, 252, 268, 272, 275, 328, 335, 349, 363, 390, 422, 438, 448, 457, 468, 496, 672, 685, 695, 733, 784, 801, 872, 882], "ζ = 1/2": [100, 108, 116, 134, 140, 150, 161, 167, 196, 197, 212, 230, 232, 247, 253, 272, 314, 327, 334, 348, 388, 393, 419, 423, 453, 462, 468, 473, 667, 682, 701, 719, 807, 807, 835, 882]}, "(0, 0, ζ)": {"ζ = 0": [0, 0, 0, 101, 137, 137, 175, 175, 202, 202, 205, 237, 247, 247, 250, 293, 331, 332, 332, 342, 366, 369, 369, 445, 445, 465, 519, 526, 681, 681, 713, 737, 774, 774, 856, 881], "ζ = 1/2*": [35, 35, 75, 106, 127, 127, 168, 168, 200, 200, 202, 223, 247, 247, 256, 286, 310, 310, 334, 360, 375, 391, 391, 443, 443, 457, 500, 530, 682, 682, 718, 737, 775, 775, 856, 880], "ζ = 1": [53, 53, 64, 115, 115, 160, 160, 175, 177, 204, 204, 206, 236, 236, 263, 274, 302, 302, 349, 350, 404, 404, 420, 428, 441, 441, 487, 529, 684, 684, 724, 738, 777, 777, 857, 879]}}, "density_of_states": {"bin_width_cm-1": 50, "percent_of_modes": [1, 3, 9, 11, 13, 7, 8, 7, 8, 8, 1, 0, 0, 8, 3, 3, 3, 5], "percent_imaginary": 0.7}, "mean_frequency_cm-1": null, "zero_point_energy_meV_per_atom": null, "vibrational_entropy_J_per_K_mol_atoms": null, "isochoric_heat_capacity_J_per_K_mol_atoms": null}, "ground_state": {"method": "r²SCAN", "program": "our DFT code", "energy_above_hull_meV_per_atom": 0, "magnetic_order": "none"}, "notes_on_the_results": {"notes": ["There are imaginary modes at 1 of the 4 wavevectors that were calculated. The lowest calculated mode is 44i cm⁻¹ at q = (1/2, 0, 1/2). It has 42% of its kinetic energy on Mo, 39% on O and 12% on Y. O moves furthest. So the crystal would distort at 0 K, unless zero-point motion prevents it. Heat can make such a structure stable, which harmonic phonons can't show.", "The sums over the modes don't count as values, since they need every mode to be real. With every imaginary mode, which is 0.7% of all, taken as a real one of the same size, the sums over the zone give a mean frequency of 383 cm⁻¹, a zero-point energy of 71.2 meV per atom, and at 298 K an entropy of 19.0 and a heat capacity of 18.5 J/(K·mol of atoms). The lowest gap in the spectrum runs from 530 to 663 cm⁻¹."]}, "run_times": {"this_property": ["Our DFT code, r²SCAN single point, 21 runs (12 atoms, 128 k-points): 11 to 21 s each on 4 vCPUs (AMD EPYC), summing to 6.5 min.", "Our DFT code, r²SCAN single point, 64 runs (24 atoms, 64 k-points): 10 to 16 s each on 16 vCPUs (AMD EPYC), summing to 14 min.", "Our DFT code, r²SCAN DFPT permittivity and Born charges with their ground state (12 atoms, 128 k-points, further k-points of its own for the field's response): 8 s on 16 vCPUs (AMD EPYC).", "phonopy, phonon spectrum and thermal properties from given force constants (12 atoms): 5 s on 4 vCPUs (AMD EPYC).", "phonopy, phonon density of states from given force constants (12 atoms): 3 s on 4 vCPUs (AMD EPYC).", "phonopy, phonon dispersion from given force constants (12 atoms): 1 s on 4 vCPUs (AMD EPYC).", "Together these used 4.1 vCPU-hours."]}}